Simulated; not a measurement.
{"reaction": "Cu(dmap)2 + H → Cu(CH3N(CH3)CH2C(CH3)O)(dmap) + H2", "what": "Abstraction in the gas: H takes H from C.", "abbreviations": {"dmap": "1-dimethylamino-2-propoxide, C5H12NO"}, "about": "One reaction of two uncharged molecules in the gas. The first is a precursor for atomic layer or chemical vapour deposition, a fragment of one or the product of its earlier exchanges, and the other a co-reactant, etchant, by-product or radical that it may meet. Such reactions run where doses overlap, and are only analogues of those on a surface. The reaction was listed by rule, so the same pair may react faster in another way, and its molecules may never have been made. Each is taken as a monomer, though some, such as BH3 and many of Al's, dimerise. Formulas show which atoms are joined, and no multiple bonds.", "method": {"program": "PySCF 2.15.1, in Gaussian basis sets with density fitting. Elements beyond Kr have scalar-relativistic core potentials, and lighter ones no relativity.", "search": "The learned potential OrbMol-v2 searched each molecule's shapes, conformers and spins. It sought the path from random guesses with the bonds half made, and by drawing the free molecules together, and followed each saddle down on both sides. Isomers of one complex are taken to interconvert freely.", "structures": "The lowest few forms of each molecule and the lowest path's saddles were relaxed in ωB97X-D3(BJ), in def2-TZVP with def2-SVP on C and H. So were that path's intermediates, and the reactants' complex and the deepest one where the potential binds them by over 34 kJ/mol, in one whole spin. That functional also gave the harmonic vibrations (by finite differences), the dipoles, the Mayer bond orders and the Hirshfeld charges, whose free atoms are spherical, spin-restricted Hartree–Fock ones.", "energies": "Single points on those structures in def2-TZVPD, with no counterpoise correction. ωB97M-V is the main method, and each molecule has the spin that is lowest in it. Open shells are unrestricted, and so is a singlet saddle, pair's complex or molecule with a partly filled d shell, where ωB97X-D3(BJ) finds that lower. Those states were tested for stability only in that functional, from which the others start. The d⁰ molecules of Cr, Ru and Os were tested too, unless a doubt says otherwise, but are taken as open shells only where all four functionals prefer that by 8 kJ/mol or more, since exact exchange favours it. Other singlet molecules are restricted and untested. r²SCAN has no exact exchange, and usually puts barriers too low. Spin–orbit coupling is left out, but for the levels of free O, OH and halogen atoms, which are from separate first-order PBE0 runs in our DFT code.", "thermal_terms": "Ideal gases at 1 bar, of rigid rotors with unscaled harmonic vibrations, each in one conformer. The entropy of modes under about 100 cm⁻¹ is damped by Grimme's formula. All the methods share these terms.", "rates": "Transition-state theory from the free reactants over each saddle, with Eckart's tunnelling. That is in series with their meeting, as hard spheres 5 Å across, and with the products' parting, by detailed balance with such a meeting (or for a single product, with its falling apart at kT/h). They're forward rates, in the limit of high pressure, with any complex in a steady state. An error of 10 kJ/mol changes one eightfold at 300 °C. The shared entropies' error can be tenfold too, and isn't in the spread."}, "known_errors": ["Against measurements on small molecules, ωB97M-V missed three of our five marks. Its reaction enthalpies are off by 7 kJ/mol on average (8%) in 27 cases with no transition metal, which passed, and by 20 (24%) in 14 with one, which missed. Its 16 rates of abstraction are off threefold on average, which passed. Its 12 other rates are off twentyfold, and their changes between like cases by 106%, which missed. The worst are its only two of transition metals: Ti(NMe2)4 with NH3 is ten million times too slow, for no known reason, and Fe(CO)4 with H2, which changes spin, 20,000 times too fast. Its 20 activation energies are off by 7 kJ/mol (42%), which missed. In that order CCSD(T), which lacks that Ti case, is off by 6%, 16%, elevenfold, eightfold and 21%. Four more cases have no calculated rate. Nearly all the rates are of silanes and germanes, and none is of Mo, W, Ru, Rh or Ir, nor of an exchange between centres, a silylation, an addition to an oxo or a transfer of O.", "In 47 random cases with a rate, most of them small, a separate search from other random starts gave one over ten times higher in 1 (2%), by 300,000 times, and over ten times lower in 2.", "DFT refines only the potential's lowest saddle for a stage, unless that fails. "], "molecules": {"Cu(dmap)2": {"spin": "doublet", "reacting_bonds": ["C–H 1.12 Å, order 0.91"], "charges_e": ["Cu +0.57", "C -0.01"], "dipole_D": 0.18, "symmetry_number": 2}, "H": {"spin": "doublet", "dipole_D": 0.0, "symmetry_number": 1}, "Cu(CH3N(CH3)CH2C(CH3)O)(dmap)": {"spin": "singlet", "charges_e": ["Cu +0.27"], "dipole_D": 3.3, "symmetry_number": 1}, "H2": {"spin": "singlet", "reacting_bonds": ["H–H 0.76 Å, order 1.00"], "dipole_D": 0.0, "symmetry_number": 2}}, "reaction_enthalpy_at_298_K_kJ_mol": {"ωB97M-V": -160.5, "PW6B95-D3(BJ)": -156.8, "PBE0-D3(BJ)": -130.7, "r²SCAN-D4": -129.7, "range": "30.8 kJ/mol, 21% of their mean size", "signs": "agree"}, "of_which_zero_point_kJ_mol": -9.9, "reaction_entropy_at_298_K_J_mol_K": 33.4, "ωB97M-V_reaction_free_energy_at_1_bar_kJ_mol": {"100 °C": -172.7, "200 °C": -175.8, "300 °C": -178.8, "400 °C": -181.9}, "paths": [{"whole_spin": "singlet", "tries": 184, "path": "The lowest found. A lower one may exist.", "stages": [{"saddle_between": "the reactants' complex and the products' complex, by descents in DFT", "imaginary_mode_cm-1": "426i", "enthalpy_over_the_free_reactants_at_298_K_kJ_mol": {"ωB97M-V": 2.5, "PW6B95-D3(BJ)": -6.8, "PBE0-D3(BJ)": -9.7, "r²SCAN-D4": -25.8, "range": "28.3 kJ/mol, 253% of their mean size", "signs": "differ"}, "of_which_zero_point_kJ_mol": -2.0, "entropy_at_298_K_J_mol_K": -96.6, "parting": ["C–H 1.16 Å, order 0.78"], "forming": ["H–H 1.38 Å, order 0.12"], "charge_on_the_first_reactants_atoms_e": 0.03, "spin_on_them": -0.72, "structure_Å": "Cu 0.00 0.00 0.00; C -0.56 0.74 -3.97; H 0.13 0.77 -4.82; H -0.88 1.76 -3.73; H -1.46 0.17 -4.27; C 0.07 0.08 -2.74; H 0.39 -0.94 -3.04; O -0.83 0.03 -1.68; C 1.33 0.86 -2.31; H 1.05 1.92 -2.20; H 2.15 0.79 -3.04; N 1.77 0.39 -0.98; C 2.46 -0.91 -1.05; H 2.66 -1.25 -0.02; H 1.82 -1.65 -1.55; H 3.41 -0.82 -1.61; C 2.60 1.37 -0.28; H 2.05 2.32 -0.21; H 2.79 1.01 0.74; H 3.55 1.54 -0.82; C 0.48 -0.20 4.06; H 0.44 0.90 4.15; H 1.52 -0.52 4.23; H -0.15 -0.64 4.85; C 0.03 -0.63 2.67; H 0.07 -1.78 2.68; O 0.84 -0.12 1.68; C -1.43 -0.24 2.40; H -1.54 0.84 2.61; H -2.14 -0.79 3.05; N -1.76 -0.44 0.98; C -2.02 -1.85 0.66; H -1.18 -2.48 0.99; H -2.94 -2.21 1.18; H -2.14 -1.95 -0.42; C -2.87 0.40 0.52; H -3.81 0.12 1.04; H -2.64 1.45 0.73; H -2.98 0.27 -0.56; H 0.17 -3.15 2.84"}]}], "rates": {"°C": [100, 200, 300, 400], "log10_rate_constant_cm3_per_molecule_and_s": {"ωB97M-V": [-11.8, -11.5, -11.4, -11.2], "PW6B95-D3(BJ)": [-10.5, -10.5, -10.5, -10.5], "PBE0-D3(BJ)": [-10.1, -10.2, -10.3, -10.3], "r²SCAN-D4": [-8.7, -8.8, -9.0, -9.2], "range": [3.1, 2.7, 2.4, 2.0]}, "ωB97M-V_log10_chance_per_collision": [-3.1, -2.9, -2.8, -2.7], "ωB97M-V_limited_at_300_°C_by": "a saddle", "ωB97M-V_tunnelling_factor_at_the_highest_saddle": [1.1, 1.1, 1.0, 1.0]}, "doubts": ["Some of these results are doubtful; see the notes after them."], "notes_on_the_results": {"doubts": ["The singlet saddle mixes spins (⟨S²⟩ is 1.01 in ωB97M-V, for 0), so one determinant describes it poorly, and nothing was projected out."]}, "run_times": ["search over shapes, conformers and spins, with the learned potential OrbMol-v2, 2 runs (38 to 39 atoms): 197 to 395 s each on 16 vCPUs (AMD EPYC).", "ωB97X-D3(BJ) relaxations and vibrations, and single points in four functionals, in PySCF (39 atoms): 6,426 s on 32 vCPUs (AMD EPYC).", "ωB97X-D3(BJ) relaxations and vibrations, and single points in four functionals, in PySCF, 2 runs (1 to 2 atoms): 3 to 8 s each on 4 vCPUs (AMD EPYC).", "ωB97X-D3(BJ) relaxations and vibrations, and single points in four functionals, in PySCF (38 atoms): 10,196 s on 16 vCPUs (AMD EPYC).", "search over shapes, conformers and spins, with the learned potential OrbMol-v2 (2 atoms): 12 s on 4 vCPUs (Intel Xeon).", "search for a reaction's path, with the learned potential OrbMol-v2, 2 runs (40 atoms): 2,642 to 3,261 s each on 16 vCPUs (AMD EPYC).", "ωB97X-D3(BJ) saddle search and vibrations, and single points in four functionals, in PySCF (40 atoms): 25,921 s on 32 vCPUs (AMD EPYC)."]}